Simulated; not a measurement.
{"formula": "Ac(CN2)F", "space_group": "Cmcm", "property": "effective masses", "method": {"name": "r²SCAN without spin–orbit coupling or phonons, as the bare bands' conductivity masses, averaged over each edge's carriers at 300 K", "program": "The DFT code and BoltzTraP2 26.3.1", "known_error": "In our tests against HSE06 with spin–orbit coupling, r²SCAN's mean masses were 8% off for the electrons of 12 semiconductors and 13% off for the holes of nine, which were mostly too light."}, "notes": ["A carrier's mass is the harmonic mean over directions.", "The distance to the next band is the least at one k-point, among the states within 0.1 eV of the edge.", "Coordinates of k are in the reciprocal axes of the conventional cell.", "The remaining notes are on the crystal's structure and ground state.", "The gap in r²SCAN is typically 20 to 30% too narrow, by our tests."], "structure": {"cell": {"a": 4.057, "b": 8.829, "c": 8.087}, "sites": [["Ac", "4c", 0, 0.2792, 0.25], ["C", "4a", 0, 0, 0], ["N", "8f", 0, 0.13, 0.5523], ["F", "4c", 0, 0.5803, 0.25]], "relaxed_in": "r²SCAN", "starting_structure": "a guess, made by putting other elements into another crystal's structure, and relaxing or resizing it with learned potentials"}, "values": {"electron_mass_mₑ": 0.83, "electron_masses_by_direction_mₑ": {"along c": 0.7, "along a": 0.85, "along b": 1.0}, "electron_density_of_states_mass_mₑ": 0.83, "effective_density_of_conduction_states_at_300_K_per_cm3": 1.9e+19, "conduction_bottom_at": "zone-boundary point k = (0, 1, 0)", "distance_to_the_next_conduction_band_eV": 1.1, "hole_mass_mₑ": 0.92, "hole_masses_by_direction_mₑ": {"along b": 0.61, "along c": 0.79, "along a": 2.6}, "hole_density_of_states_mass_mₑ": 1.0, "effective_density_of_valence_states_at_300_K_per_cm3": 2.7e+19, "valence_top_at": "zone-boundary point k = (0, 1, 0)", "distance_to_the_next_valence_band_eV": 0.38}, "ground_state": {"method": "r²SCAN", "program": "dft", "energy_above_hull_meV_per_atom": 0, "magnetic_order": "none"}, "run_times": {"this_property": ["r²SCAN single point with band energies, 3 runs (10 atoms, 81 k-points): from 13 s (bands at 128 k-points) to 21 s (bands at 113 k-points) on 4 vCPUs, summing to 48 s.", "r²SCAN single point with band energies, 2 runs (10 atoms, 81 k-points, bands at 320 k-points): 6 to 9 s each on 16 vCPUs (AMD EPYC).", "BoltzTraP2, band interpolation and Boltzmann transport (10 atoms, 3 bands, 292 irreducible k-points): 4 s on 4 vCPUs (Intel Xeon).", "Together these used 7.5 vCPU-minutes."]}}